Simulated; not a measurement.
{"formula": "BaCe3S6", "space_group": "P2_1/m", "property": "magnetic ground state among collinear orders", "method": {"name": "r²SCAN+rVV10", "program": "dft", "known_error": "On compounds of Ce, Yb and the actinides in our tests, it told rightly whether a magnet has a net moment or is an antiferromagnet in 29 of 41, and gave moments to 30 of 43 that have no magnetic order. Its competing phases and elements may have used any of our builds. Put on one zero, their energies agreed within 0.13 meV per atom in nine of ten, but about one magnetic run in fifty ended in another state."}, "notes": ["The moments are spins alone, and a site's is that within a sphere whose radius is about 0.4 of its atom's shortest bond.", "A label such as Ce1 counts that element's sites, in the structure's order.", "The polarisation is averaged over about 0.1 eV.", "r²SCAN leaves the 4f electron of trivalent Ce at the Fermi level, which can make an insulator a metal. A partly filled 4f shell has several states in r²SCAN, and a calculation can end in one that is up to 0.1 eV per atom above the lowest.", "r²SCAN+rVV10 can give a metal moments that are too large, or that the real one lacks, and can choose the wrong order.", "The moment on Ce is the spin alone, without the orbital moment, which opposes the spin and is usually larger."], "caution": "Some of these results are doubtful; see the notes after them.", "values": {"magnetic_order": "ferromagnetic", "kind_of_order_is_decided_in_this_method": false, "net_moment_μB_per_formula_unit": 2.0, "magnetisation_T": 0.088, "site_moments_μB": {"Ce1": 0.73, "Ce2": 0.77, "Ce3": 0.62, "S2": -0.03, "S3": -0.05, "S4": -0.04, "S5": -0.03}, "spin_polarisation_at_fermi_level_percent": 100, "whole_band_gap_of_the_insulating_spin_eV": 2.05, "list_of_orders": [{"order": "spins opposed in none of the Ce1–Ce1 pairs at 4.18 Å, none of the Ce1–Ce2 pairs at 4.32 Å, all of the Ce2–Ce2 pairs at 4.49 Å and all of the Ce1–Ce2 pairs at 5.32 Å", "energy_meV_per_magnetic_atom": -0.3}, {"order": "parallel spins", "energy_meV_per_magnetic_atom": 0}, {"order": "spins opposed in all of the Ce1–Ce1 pairs at 4.18 Å, none of the Ce1–Ce2 pairs at 4.32 Å, all of the Ce2–Ce2 pairs at 4.49 Å and all of the Ce1–Ce2 pairs at 5.32 Å", "energy_meV_per_magnetic_atom": 0.2}]}, "structure": {"cell": {"a": 11.262, "b": 4.229, "c": 11.678, "beta": 107.18}, "sites": [["Ba", "2e", 0.0801, 0.25, 0.1957], ["Ce", "2e", 0.1635, 0.25, 0.5806], ["Ce", "2e", 0.4861, 0.25, 0.3271], ["Ce", "2e", 0.686, 0.25, 0.0136], ["S", "2e", 0.1321, 0.25, 0.9416], ["S", "2e", 0.3845, 0.25, 0.5254], ["S", "2e", 0.4637, 0.25, 0.0868], ["S", "2e", 0.6919, 0.25, 0.7694], ["S", "2e", 0.7402, 0.25, 0.2723], ["S", "2e", 0.9201, 0.25, 0.591]], "relaxed_in": "r²SCAN+rVV10", "starting_structure": "a guess, made by putting other elements into another crystal's structure, and relaxing or resizing it with learned potentials"}, "ground_state": {"method": "r²SCAN+rVV10", "program": "dft", "energy_above_hull_meV_per_atom": 8}, "notes_on_the_results": {"notes": ["By their coarse meshes of k-points, the list's energies can be several meV off.", "The magnetic order is undecided, since the lowest states are too close to rank with confidence. One of them has opposed spins and no net moment, and the values are for another. The pairs that S bridges at over 140° are Ce–S–Ce at 5.32 Å (143°).", "No state is clearly lower than this one, of those found from 41 collinear starts. The list's distances and energies, per Ce, are from rougher runs with fewer k-points, on the structure relaxed from parallel spins. With the full k-points, and relaxed only where that promised a gain, the best other state lies 0.2 meV per Ce lower. That is so slight that parallel spins are shown by convention. The list leaves out further states, from +0.3 up.", "It is a half-metal, with its gap in the minority spin."]}}